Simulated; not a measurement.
{"formula": "BaMg3In3", "space_group": "Pmmn", "property": "plasma frequency and Fermi velocity", "method": {"name": "r²SCAN", "program": "The DFT code and BoltzTraP2 26.3.1", "known_error": "In our tests on 28 metals, its plasma frequencies missed the measured ones by 13% in the median and were mostly too high, most of all in the magnets Fe and FeSn, at 1.7 and 2.6 times the measured."}, "notes": ["BoltzTraP2 interpolated the bands from 1666 irreducible k-points. The sums over the Fermi surface are at 300 K, without spin–orbit coupling. The plasma frequency is Drude's, unscreened. All electrons are taken to have one mean free path λ, which isn't calculated. Correlations that make electrons heavier are left out."], "values": {"plasma_frequency_eV": 3.04, "rms_fermi_velocity_1e5_m_per_s": 5.29, "resistivity_times_mean_free_path_1e-16_ohm_m2": 30.4, "lowest_plasma_frequency_eV": 2.28, "highest_plasma_frequency_eV": 3.77, "resistivity_times_mean_free_path_along_best_axis_1e-16_ohm_m2": 20.9, "resistivity_times_mean_free_path_along_worst_axis_1e-16_ohm_m2": 50.0}, "structure": {"origin_choice": 2, "cell": {"a": 4.857, "b": 8.089, "c": 9.75}, "sites": [["Ba", "2a", 0.25, 0.25, 0.2509], ["Mg", "2b", 0.25, 0.75, 0.3496], ["Mg", "4e", 0.25, 0.0597, 0.8856], ["In", "2b", 0.25, 0.75, 0.0442], ["In", "4e", 0.25, 0.0393, 0.585]], "relaxed_in": "r²SCAN", "starting_structure": "a guess, made by putting other elements into another crystal's structure, and relaxing or resizing it with learned potentials"}, "ground_state": {"method": "r²SCAN", "program": "dft", "energy_above_hull_meV_per_atom": 7, "magnetic_order": "none"}, "notes_on_the_results": {"notes": ["The plasma frequency is 3.77 eV along a, 2.87 along b and 2.28 along c, with a root mean square of 3.04. On their own k-mesh, these sums have 0.34 states per eV and atom at the Fermi level.", "The resistivity times λ is 20.9 × 10⁻¹⁶ Ω m² along a, 32.6 along b and 50.0 along c, with a harmonic mean of 30.4."]}, "run_times": {"this_property": ["r²SCAN single point with band energies, 9 runs (14 atoms, 120 k-points): from 10 s (bands at 45 k-points) to 92 s (bands at 1,666 k-points) on 16 vCPUs (AMD EPYC), summing to 4.8 min.", "BoltzTraP2, band interpolation and Boltzmann transport, 5 runs (14 atoms, 6 bands): from 2 s (45 irreducible k-points) to 16 s (1,666 irreducible k-points) on 4 vCPUs (AMD EPYC), summing to 28 s.", "Together these used 78 vCPU-minutes."]}}